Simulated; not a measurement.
{"property": "energy of slip along a plane", "host": "CuBe", "host_structure": "B2", "slip": "slip by [0 0 1] on (1 1 0)", "series": ["The slip by [0 0 1] on (1 1 0) in B2 crystals", "Slip in B2 CuBe"], "definition": "It's the generalised stacking-fault energy: the excess over the perfect crystal, for each unit of area, as the crystal above a plane slips on that below. Its highest value is the unstable fault energy, and isn't a dislocation's Peierls barrier. On the straight path the atoms and the cell relax only along the normal. Its second half mirrors its first. On the free path they also relax sideways, at right angles to the vector. No atom relaxes along the vector, and the plane keeps its smallest cell, so a lower route may exist.", "method": "r²SCAN, with plane waves and PAW, in a leaning periodic cell of 24 atoms with no vacuum, and one slip plane in its 23 Å. The learned potential PET-MAD mapped 99 shifts, up to 0.9 Å to either side of the straight path. Its lowest route gave the free path's starts. The plane waves faded out smoothly about a cutoff of 450 eV, with Gaussian smearing of 0.2 eV, and energies are taken to zero width. It was relaxed on 12×9×1 k-points, and its energy is on 21×15×2 (generalised). The DFT code's search for lower electronic states ran on each final structure, and included magnetic ones. PBEsol, RPBE and LDA repeated the highest points as single points on r²SCAN's structures, at 360, 360 and 360 eV. The structures were scaled by 0.997 for PBEsol, 1.018 for RPBE and 0.985 for LDA, which brings the pure host to that functional's own volume. There is no spin–orbit coupling, and no vibration or temperature. Neighbours are listed out to 2.82 Å, or to 1.22 times the nearest one's distance if that is more.", "known_errors": "The energy of slip hasn't been checked against measurements. Cells half as long again moved six curves' tops by 0.3% on average. A search on a wider grid, with about four times the points, found no lower unbroken path for any of 20 curves drawn at random.", "doubts": ["Some of these results are doubtful; see the notes after them."], "geometry_r2SCAN": {"vector_in_the_printed_cells_ang": [-2.673, 0.0, 0.0], "its_length_ang": 2.673, "gap_between_the_atomic_planes_ang": 1.89}, "straight_path": {"highest_energy_mJ_per_m2": {"r2SCAN": 1232, "PBEsol": 1219, "RPBE": 1032, "LDA": 1279}, "agreement": "The methods agree on the sign. They span 247, or 21% of their mean size.", "its_share_of_the_vector": 0.5, "steepest_slope_r2SCAN_GPa": 17.4, "curve_r2SCAN": {"share_of_the_vector": [0.1, 0.2, 0.3, 0.4, 0.5], "energy_mJ_per_m2": [214, 659, 1022, 1189, 1232], "restoring_stress_GPa": [14.41, 16.67, 10.33, 3.35, 0.0], "expansion_along_the_normal_ang": [0.04, 0.14, 0.24, 0.34, 0.37], "shortest_distance_across_the_plane_ang": ["Be–Cu 2.22", "Cu–Be 2.21", "Be–Cu 2.22", "Cu–Be 2.22", "Be–Cu 2.21"]}, "at_the_highest_point_r2SCAN": {"on_the_coarser_mesh_mJ_per_m2": 1266, "nearest_inequivalent_atoms": [{"element": "Cu", "height_ang": -2.88, "neighbours_ang": "2 Be at 2.222, 2 Be at 2.282, 4 Be at 2.327, 2 Cu at 2.589, 2 Cu at 2.673", "bader_charge_e": -1.86}, {"element": "Be", "height_ang": -2.64, "neighbours_ang": "4 Cu at 2.327, 2 Cu at 2.407, 2 Cu at 2.415, 2 Be at 2.434, 2 Be at 2.673, 2 Be at 2.819", "bader_charge_e": 1.42}, {"element": "Be", "height_ang": -1.11, "neighbours_ang": "1 Cu at 2.214, 2 Cu at 2.222, 4 Cu at 2.362, 2 Be at 2.434, 2 Be at 2.673", "bader_charge_e": 1.32}, {"element": "Cu", "height_ang": -0.64, "neighbours_ang": "1 Be at 2.214, 4 Be at 2.362, 2 Be at 2.407, 2 Cu at 2.673", "bader_charge_e": -1.02}, {"element": "Cu", "height_ang": 1.11, "neighbours_ang": "1 Be at 2.214, 4 Be at 2.362, 2 Be at 2.407, 2 Cu at 2.673", "bader_charge_e": -1.02}, {"element": "Be", "height_ang": 1.58, "neighbours_ang": "1 Cu at 2.214, 2 Cu at 2.222, 4 Cu at 2.362, 2 Be at 2.434, 2 Be at 2.673", "bader_charge_e": 1.32}], "cell_ang": [[2.673, 0.0, 0.0], [0.0, 3.78, 0.0], [-1.336, 0.0, 23.05]], "atoms_ang": ["Cu 0.000 1.890 0.852", "Be 1.336 0.000 0.873", "Cu 0.000 0.000 2.749", "Be 1.336 1.890 2.748", "Cu 0.000 1.890 4.637", "Be 1.336 0.000 4.643", "Cu 0.000 0.000 6.557", "Be 1.336 1.890 6.478", "Cu 0.000 1.890 8.327", "Be 1.336 0.000 8.569", "Cu 0.000 0.000 10.570", "Be 1.336 1.890 10.102", "Cu 1.336 1.890 12.316", "Be 0.000 0.000 12.784", "Cu 1.336 0.000 14.560", "Be 0.000 1.890 14.318", "Cu 1.336 1.890 16.330", "Be 0.000 0.000 16.409", "Cu 1.336 0.000 18.250", "Be 0.000 1.890 18.244", "Cu 1.336 1.890 20.138", "Be 0.000 0.000 20.139", "Cu 1.336 0.000 22.034", "Be 0.000 1.890 22.014"]}}, "free_path": {"highest_energy_mJ_per_m2": {"r2SCAN": 749, "PBEsol": 727, "RPBE": 648, "LDA": 755}, "its_share_of_the_vector": 0.26, "curve_r2SCAN": {"share_of_the_vector": [0.1, 0.2, 0.26, 0.3, 0.4, 0.5, 0.6, 0.7, 0.8, 0.9], "energy_mJ_per_m2": [214, 651, 749, 730, 468, 276, 468, 730, 651, 214], "restoring_stress_GPa": [14.43, 12.77, 0.83, -4.79, -11.82, 0.0, 11.82, 4.79, -12.77, -14.43], "expansion_along_the_normal_ang": [0.04, 0.04], "move_to_the_side_ang": [0.0, -0.46, -0.84, -1.01, -1.36, -1.51, -1.36, -1.01, -0.46, 0.0], "shortest_distance_across_the_plane_ang": ["Be–Cu 2.22", "Be–Cu 2.24", "Cu–Be 2.31", "Be–Be 2.32", "Be–Be 2.24", "Be–Be 2.30", "Be–Be 2.24", "Be–Be 2.32", "Be–Cu 2.24", "Be–Cu 2.22"]}, "at_the_highest_point_r2SCAN": {"on_the_coarser_mesh_mJ_per_m2": 746, "nearest_inequivalent_atoms": [{"element": "Cu", "height_ang": -1.06, "neighbours_ang": "2 Be at 2.298, 2 Be at 2.305, 1 Be at 2.311, 2 Be at 2.324, 1 Cu at 2.437, 2 Cu at 2.643, 2 Cu at 2.673", "bader_charge_e": -1.38}, {"element": "Be", "height_ang": 0.99, "neighbours_ang": "4 Cu at 2.306, 1 Cu at 2.311, 2 Cu at 2.324, 1 Be at 2.373, 3 Be at 2.674, 1 Be at 2.686", "bader_charge_e": 1.4}, {"element": "Cu", "height_ang": 1.03, "neighbours_ang": "2 Be at 2.298, 2 Be at 2.305, 1 Be at 2.312, 2 Be at 2.324, 1 Cu at 2.437, 2 Cu at 2.643, 2 Cu at 2.673", "bader_charge_e": -1.38}, {"element": "Cu", "height_ang": 2.87, "neighbours_ang": "2 Be at 2.306, 4 Be at 2.314, 2 Be at 2.323, 2 Cu at 2.643, 2 Cu at 2.673, 1 Cu at 2.678, 1 Cu at 2.683", "bader_charge_e": -1.46}, {"element": "Be", "height_ang": 2.9, "neighbours_ang": "2 Cu at 2.298, 2 Cu at 2.306, 4 Cu at 2.314, 1 Be at 2.662, 1 Be at 2.668, 3 Be at 2.674, 1 Be at 2.686", "bader_charge_e": 1.46}, {"element": "Cu", "height_ang": 4.77, "neighbours_ang": "2 Be at 2.306, 6 Be at 2.314, 3 Cu at 2.672, 2 Cu at 2.678, 1 Cu at 2.683", "bader_charge_e": -1.46}], "cell_ang": [[2.673, 0.0, 0.0], [0.0, 3.78, 0.0], [-0.695, 0.839, 22.803]], "atoms_ang": ["Cu 0.000 1.865 0.968", "Be 1.336 3.755 0.967", "Cu 0.000 3.754 2.858", "Be 1.336 1.865 2.856", "Cu 0.000 1.864 4.743", "Be 1.336 3.755 4.748", "Cu 0.000 3.757 6.634", "Be 1.336 1.866 6.636", "Cu 0.000 1.865 8.536", "Be 1.336 3.753 8.514", "Cu 0.000 3.757 10.383", "Be 1.336 1.856 10.414", "Cu 1.978 2.703 12.467", "Be 0.641 0.824 12.435", "Cu 1.978 0.814 14.314", "Be 0.641 2.706 14.336", "Cu 1.978 2.700 16.215", "Be 0.641 0.812 16.214", "Cu 1.978 0.814 18.107", "Be 0.641 2.703 18.102", "Cu 1.978 2.704 19.992", "Be 0.641 0.814 19.994", "Cu 1.978 0.813 21.882", "Be 0.641 2.703 21.883"]}}, "perfect_crystal_r2SCAN": {"space_group": "Pm-3m (221)", "unstrained_cell_to_which_the_indices_refer": {"a_ang": 2.673, "b_ang": 2.673, "c_ang": 2.673, "alpha": 90.0, "beta": 90.0, "gamma": 90.0}, "bulk_modulus_at_fixed_shape_and_sites_GPa": 154, "atoms": [{"element": "Cu", "neighbours_ang": "8 Be at 2.315, 6 Cu at 2.673", "bader_charge_e": -1.45}, {"element": "Be", "neighbours_ang": "8 Cu at 2.315, 6 Be at 2.673", "bader_charge_e": 1.45}]}, "notes_on_the_results": {"doubts": ["The free path has a cusp or a jump between two of its points, so its true top may lie between them."]}, "run_times": ["r²SCAN relaxation of the perfect crystal, in the DFT code (2 atoms): 13 s on 8 vCPUs (AMD EPYC).", "a search of paths of slip on the learned potential PET-MAD (14 atoms): 29 s on 16 vCPUs (AMD EPYC).", "r²SCAN single points of the perfect crystal, in the DFT code (24 atoms): 164 s on 8 vCPUs (Intel Xeon).", "r²SCAN relaxations and single points along a slip, in the DFT code, 4 runs (24 atoms): 364 to 2,791 s each on 16 vCPUs (AMD EPYC, AMD EPYC 9755, Intel Xeon).", "PBEsol search for the perfect crystal's volume, in the DFT code (2 atoms): 5 s on 8 vCPUs (AMD EPYC 9755).", "PBEsol single points on r²SCAN's structures, in the DFT code (24 atoms): 194 s on 16 vCPUs (AMD EPYC).", "RPBE search for the perfect crystal's volume, in the DFT code (2 atoms): 7 s on 8 vCPUs (AMD EPYC 9755).", "RPBE single points on r²SCAN's structures, in the DFT code (24 atoms): 287 s on 16 vCPUs (Intel Xeon).", "LDA search for the perfect crystal's volume, in the DFT code (2 atoms): 15 s on 8 vCPUs (AMD EPYC 9755).", "LDA single points on r²SCAN's structures, in the DFT code (24 atoms): 247 s on 16 vCPUs (Intel Xeon)."]}